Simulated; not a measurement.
{"formula": "Rb2La2IrO7", "space_group": "R-3c", "property": "magnetic ground state among collinear orders", "method": {"name": "r²SCAN", "program": "dft", "known_error": "On insulators without a U in our tests, it told rightly whether a magnet has a net moment or is an antiferromagnet in 124 of 135, missed measured ordered moments by 0.4 μB on average, and gave an order to 9 of 22 that really have none. Its competing phases and elements may have used any of our builds. Put on one zero, their energies agreed within 0.13 meV per atom in nine of ten, but about one magnetic run in fifty ended in another state."}, "notes": ["The moments are spins alone, and a site's is that within a sphere whose radius is about 0.4 of its atom's shortest bond. That holds only a third to three quarters of a 4d or 5d ion's spin.", "A label such as O2 counts that element's sites, in the structure's order.", "The values with spin–orbit coupling rest on a further run, with no atom moved and the spins started along c. All the others leave it out.", "With spin–orbit coupling a gap in r²SCAN is usually too narrow, so it needn't be nearer the real one than the gap without.", "The magnetic orders were compared without spin–orbit coupling, which is strong on Ir, and can change which is lowest."], "caution": "Some of these results are doubtful; see the notes after them.", "values": {"magnetic_order": "antiferromagnetic", "kind_of_order_is_decided_in_this_method": true, "net_moment_μB_per_formula_unit": 0.0, "site_moments_μB": {"Ir": [1.16, -1.16], "O2": [0.17, -0.17]}, "with_spin_orbit": {"sizes_of_spin_moments_μB": {"Ir": 1.1, "O": {"from": 0.0, "to": 0.17}}}, "without_it_on_the_same_k_points": {"sizes_of_spin_moments_μB": {"Ir": 1.16, "O": {"from": 0.0, "to": 0.18}}}, "list_of_orders": [{"order": "the ground state's order (spins opposed in 2/3 of the Ir–Ir pairs at 5.76 Å and 1/3 at 7.40 Å)", "energy_meV_per_magnetic_atom": -14.8}, {"order": "spins opposed in 2/3 of the Ir–Ir pairs at 5.76 Å and half at 7.40 Å", "energy_meV_per_magnetic_atom": -14.7}, {"order": "spins opposed in 2/3 of the Ir–Ir pairs at 5.76 Å and 2/3 at 7.40 Å", "energy_meV_per_magnetic_atom": -14.6}, {"order": "spins opposed in none of the Ir–Ir pairs at 5.76 Å and all at 7.40 Å", "energy_meV_per_magnetic_atom": -0.9}, {"order": "parallel spins", "energy_meV_per_magnetic_atom": 0}]}, "structure": {"cell": {"a": 5.763, "c": 39.646}, "sites": [["Rb", "12c", 0, 0, 0.087], ["La", "12c", 0, 0, 0.1918], ["Ir", "6b", 0, 0, 0], ["O", "6a", 0, 0, 0.25], ["O", "36f", 0.0183, 0.4345, 0.1929]], "relaxed_in": "r²SCAN", "starting_structure": "a guess, made by putting other elements into another crystal's structure, and relaxing or resizing it with learned potentials"}, "ground_state": {"method": "r²SCAN", "program": "dft", "energy_above_hull_meV_per_atom": 0}, "notes_on_the_results": {"notes": ["By their coarse meshes of k-points, the list's energies can be several meV off.", "Spins are opposed in 2/3 of the Ir–Ir pairs at 5.76 Å and in 1/3 at 7.40 Å. The spins form alternating (012) layers, 4.8 Å apart.", "This is the lowest state found from seven collinear starts. The list's distances and energies, per Ir, are from rougher runs with fewer k-points, on the structure relaxed from parallel spins. With the full k-points, and relaxed only where that promised a gain, this state lies 14.8 meV per Ir below parallel spins. Relaxing this order promised next to no gain, so its structure is the one to which the parallel start relaxed. The list leaves out further states, from −0.5 up.", "The ground state's band edges weren't searched for again with spin–orbit coupling, so its gap with that may be too wide.", "Without a U, the gap in r²SCAN of a compound with moments on an open d shell can be several times too narrow."]}}